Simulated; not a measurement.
{"property": "how strain changes a point defect's energies", "host": "polar orthorhombic HfO2", "formula": "HfO2", "defect": "N on a site of O paired with Y on a site of Hf", "symbol": "N_O–Y_Hf", "method": "Plane-wave PAW DFT, in a supercell of 144 sites with one k-point away from Γ, Gaussian smearing of 0.01 eV and no symmetry, at 0 K and without vibrations, dispersion or spin–orbit coupling. Each charge starts from its own lowest site, structure and spin, which a search of many sites, rebonded shapes and random moves had found in r²SCAN and HSE06, without strain and with an older build. HSE06 relaxed the atoms to 0.005 eV/Å without strain, and to 0.01 at each strain of the series. DD-r²SCAN and r²SCAN each moved the atoms again, without strain. Each method has its own lattice and elastic constants, and its cutoff's middle is 510 eV in HSE06, 570 eV in DD-r²SCAN and 570 eV in r²SCAN. DD-r²SCAN is a dielectric-dependent global hybrid on r²SCAN, whose 21.2% of exact exchange is the inverse of r²SCAN's optical permittivity. Each relaxed cell was searched for lower electronic states, with an open shell's net spin held. A strained one starts from the unstrained structure and magnetic order, so another form may come lower under strain. Dipoles come from the stress less the perfect supercell's, averaged over the defect's own symmetry. Charged formation energies have Kumagai and Oba's correction, with r²SCAN's static permittivity and its slope in the strain. Their dipoles take the band edge's own slope, in place of the program's estimated offset.", "known_error": "Against measurements, and as a share of their mean size, HSE06 missed the volumes of 12 dopants in Si, Ge, GaAs and diamond by 20% on average, the pressure shifts of 16 levels in Si, Ge, GaAs and InP by 19%, and the traceless dipoles of 6 defects in Si and diamond by 26%, with every clear sign right. Most of those levels' shifts are largely the band's own. No other host was checked, and so no oxide or nitride.", "definitions": "Strain and stress are positive in tension. The conventional cell's a lies along x and its b in the plane of x and y, and tensors are listed as xx, yy, zz, yz, xz and xy. The elastic dipole is minus the formation energy's slope in the strain, with the atoms' chemical potentials fixed. The relaxation volume is that energy's slope in the pressure, where 1 Å³ is 6.24 meV/GPa. It's the crystal's change of volume at a fixed number of sites. An atom's listed neighbours are only its nearest, and may leave out bonds that are over about a tenth longer. A charged defect's values depend on where its electrons go, and have the Fermi level tied to the valence band's top unless they name the conduction band. Where a strain splits either edge, dipoles and slopes take its mean, while the series takes the highest valence state and the lowest conduction one. Under biaxial strain the crystal is a film on the named plane with a free face, and under uniaxial stress a bar along the named direction with free sides, both by linear elasticity. The values hold only for the printed form and its copies under the host's symmetry. Any form on an unlike site or along an unlike bond wasn't strained, though it can lie close in energy and have slopes of the other sign.", "notes": ["By the search it can also take the charge -2 and +4, at which it wasn't strained.", "All the methods share a supercell and k-point that needn't have the host's symmetry. Where an unpaired electron has nearly equal orbitals to choose from, that can pick one or turn the dipole."], "host_crystal": {"space_group": "Pca2_1", "a_b_c_Å": {"HSE06": [5.245, 5.034, 5.061], "DD-r²SCAN": [5.226, 5.017, 5.043], "r²SCAN": [5.246, 5.03, 5.059]}, "volume_per_atom_Å3": {"HSE06": 11.14, "DD-r²SCAN": 11.02, "r²SCAN": 11.12}, "bulk_modulus_GPa": {"HSE06": 222, "DD-r²SCAN": 235, "r²SCAN": 223}, "elastic_constants_in_HSE06_GPa": {"C11": 384, "C12": 146, "C13": 108, "C22": 425, "C23": 134, "C33": 416, "C44": 100, "C55": 93, "C66": 137}, "band_gap_eV": {"HSE06": 6.09, "DD-r²SCAN": 6.9, "r²SCAN": 4.94}, "gap_under_pressure_meV_per_GPa": {"HSE06": 8.8, "DD-r²SCAN": 11.3, "r²SCAN": 11.1}, "dipole_to_add_per_unit_charge_for_the_conduction_band_in_HSE06_eV": [-0.1, 2.9, 3.4, 0.0, 0.0, 0.0]}, "states": [{"charge": 2, "net_spin_μB": 0, "structure_in_HSE06": {"point_group_within_0.1_Å": "1", "in_words": "One Y has 6 O at 2.13 to 2.31 Å, and lies on a site of Hf, which in the perfect crystal has 7 neighbours at a mean 2.15 Å. One N lies between the sites, with 2 O at 1.44 to 1.45 Å, 1 Hf at 2.10 Å and 1 Hf at 2.26 Å. A site of O, which in the perfect crystal has 3 neighbours at a mean 2.10 Å, is empty, with 1 Hf at 2.23 Å, 1 Y at 2.25 Å and 1 Hf at 2.43 Å from its middle. The host's other largest moves are O by 0.60 Å, Hf by 0.42 Å and O by 0.38 Å.", "nearest_atoms_Å": ["N -0.73 -0.61 1.18", "Y 0.69 0.82 -1.53", "O -1.11 -0.35 2.55", "O -2.00 -0.83 0.52", "Hf -1.80 1.20 1.07", "O 1.47 -1.04 -2.22", "O 2.04 1.83 -0.12", "O 2.23 1.85 -2.77", "Hf 0.99 -2.08 1.15", "O -1.19 -0.24 -2.19", "O -0.54 2.24 -2.78", "O -0.61 2.20 -0.19"]}, "Bader_charges_and_volumes_in_HSE06": "Y +2.27 e and 12.1 Å³; N -0.29 e and 9.7 Å³; the perfect host's Hf +2.78 e and 9.7 Å³; the perfect host's O -1.39 e and 11.9 Å³", "elastic_dipole_eV": {"HSE06": [14.2, 21.0, 15.7, -0.8, -4.5, -0.3], "DD-r²SCAN": [14.2, 21.6, 16.1, -0.7, -4.6, -0.6], "r²SCAN": [14.0, 21.5, 15.9, -0.6, -4.3, -0.5]}, "relaxation_volume_Å3": {"HSE06": 12.0, "DD-r²SCAN": 11.6, "r²SCAN": 12.1}, "relaxation_volume_with_the_Fermi_level_at_the_conduction_band_Å3": {"HSE06": 14.8, "DD-r²SCAN": 15.3, "r²SCAN": 15.7}, "slopes_of_the_formation_energy": {"meV_per_%_of_biaxial_strain": {"(0 0 1)": {"HSE06": -261, "DD-r²SCAN": -262, "r²SCAN": -260}}, "meV_per_%_of_strain_under_uniaxial_stress": {"[1 0 0]": {"HSE06": -55, "DD-r²SCAN": -48, "r²SCAN": -48}}}}, {"charge": 1, "net_spin_μB": 1, "structure_in_HSE06": {"point_group_within_0.04_Å": "1", "in_words": "One Y has 6 O at 2.14 to 2.33 Å and 1 N at 2.60 Å, and lies on a site of Hf, which in the perfect crystal has 7 neighbours at a mean 2.15 Å. One N has 1 O at 1.35 Å and 2 Hf at 2.15 to 2.22 Å, and lies 0.59 Å from a site of O, which in the perfect crystal has 3 neighbours at a mean 2.10 Å. The host's other largest moves are O by 0.82 Å and Hf by 0.34 Å. The largest moments, in μB, are 0.58 on N and 0.23 on O.", "nearest_atoms_Å": ["N -0.55 -0.64 1.00", "Y 0.56 0.64 -0.98", "O -1.85 -0.93 0.79", "O 1.39 -1.19 -1.72", "Hf -1.82 0.95 1.72", "O 1.95 1.68 0.38", "Hf 0.90 -2.21 1.59", "O -0.62 2.07 -2.26", "O -1.25 -0.45 -1.80", "O 2.13 1.70 -2.26", "O -0.72 2.06 0.37"]}, "Bader_charges_and_volumes_in_HSE06": "Y +2.27 e and 11.7 Å³; N -0.59 e and 11.2 Å³", "elastic_dipole_eV": {"HSE06": [11.0, 20.4, 18.2, 4.4, -4.6, -0.4], "DD-r²SCAN": [11.4, 21.3, 18.7, 4.7, -4.8, -0.7], "r²SCAN": [11.0, 20.8, 18.2, 4.4, -4.6, -0.6]}, "relaxation_volume_Å3": {"HSE06": 11.7, "DD-r²SCAN": 11.5, "r²SCAN": 11.8}, "relaxation_volume_with_the_Fermi_level_at_the_conduction_band_Å3": {"HSE06": 13.1, "DD-r²SCAN": 13.3, "r²SCAN": 13.6}, "slopes_of_the_formation_energy": {"meV_per_%_of_biaxial_strain": {"(0 0 1)": {"HSE06": -208, "DD-r²SCAN": -215, "r²SCAN": -209}}, "meV_per_%_of_strain_under_uniaxial_stress": {"[1 0 0]": {"HSE06": -20, "DD-r²SCAN": -16, "r²SCAN": -16}}}}, {"charge": 0, "net_spin_μB": 0, "structure_in_HSE06": {"point_group_within_0.1_Å": "1", "in_words": "One Y has 6 O at 2.15 to 2.38 Å and 1 N at 2.40 Å, and lies on a site of Hf, which in the perfect crystal has 7 neighbours at a mean 2.15 Å. One N has 1 O at 1.51 Å and 2 Hf at 2.12 to 2.13 Å, and lies 0.54 Å from a site of O, which in the perfect crystal has 3 neighbours at a mean 2.10 Å. The host's other largest moves are O by 0.70 Å.", "nearest_atoms_Å": ["N -0.50 -0.61 0.91", "Y 0.51 0.62 -0.89", "O -1.97 -0.97 0.84", "Hf 0.83 -2.10 1.63", "Hf -1.77 0.89 1.72", "O 1.43 -1.14 -1.72", "O 1.95 1.71 0.42", "O -1.26 -0.43 -1.82", "O -0.63 2.09 -2.22", "O -0.72 2.12 0.42", "O 2.14 1.73 -2.22"]}, "Bader_charges_and_volumes_in_HSE06": "Y +2.26 e and 11.5 Å³; N -1.05 e and 12.0 Å³", "elastic_dipole_eV": {"HSE06": [6.1, 20.3, 18.5, 3.1, -3.5, 0.3], "DD-r²SCAN": [6.4, 21.4, 19.4, 3.3, -3.6, -0.1], "r²SCAN": [6.3, 20.7, 18.7, 3.1, -3.5, -0.1]}, "relaxation_volume_Å3": {"HSE06": 10.4, "DD-r²SCAN": 10.5, "r²SCAN": 10.7}, "slopes_of_the_formation_energy": {"meV_per_%_of_biaxial_strain": {"(0 0 1)": {"HSE06": -157, "DD-r²SCAN": -162, "r²SCAN": -157}}, "meV_per_%_of_strain_under_uniaxial_stress": {"[1 0 0]": {"HSE06": 29, "DD-r²SCAN": 35, "r²SCAN": 32}}}}], "levels": [{"transition": "(+2/+1)", "above_the_valence_band_eV": {"HSE06": 1.79, "DD-r²SCAN": 1.98, "r²SCAN": 0.86}, "growth_of_its_distance_from_the_valence_band_meV_per_GPa": {"HSE06": -2, "DD-r²SCAN": -1, "r²SCAN": -2}, "growth_of_its_distance_from_the_conduction_band_meV_per_GPa": {"HSE06": 11, "DD-r²SCAN": 12, "r²SCAN": 13}}, {"transition": "(+1/0)", "above_the_valence_band_eV": {"HSE06": 1.98, "DD-r²SCAN": 2.39, "r²SCAN": 1.19}, "growth_of_its_distance_from_the_valence_band_meV_per_GPa": {"HSE06": -8, "DD-r²SCAN": -6, "r²SCAN": -7}, "growth_of_its_distance_from_the_conduction_band_meV_per_GPa": {"HSE06": 16, "DD-r²SCAN": 18, "r²SCAN": 18}}], "agreement_of_the_methods": "Each of the defect's volumes and slopes has 3 methods. Of the 14 that aren't close to zero, they agree on every sign, and their range is a median 5% of the largest size. They agree on the order of the charges' volumes.", "series_in_HSE06": {"hydrostatic_pressure": {"volume_change_%": [-1.5, 0.0, 1.5], "pressure_GPa": [3.48, 0.0, -3.15], "band_gap_eV": [6.121, 6.085, 6.062], "charge_+2": {"change_in_formation_energy_meV": [245, 0, -250], "the_same_at_the_conduction_band_meV": [316, 0, -297], "mean_distance_from_Y_to_its_6_nearest_O_Å": [2.22, 2.231, 2.243], "mean_distance_from_N_to_its_2_nearest_O_Å": [1.443, 1.444, 1.446]}, "charge_+1": {"change_in_formation_energy_meV": [241, 0, -239], "the_same_at_the_conduction_band_meV": [277, 0, -263], "mean_distance_from_Y_to_its_6_nearest_O_Å": [2.236, 2.249, 2.261], "mean_distance_from_N_to_its_1_nearest_O_Å": [1.355, 1.354, 1.354]}, "charge_0": {"change_in_formation_energy_meV": [219, 0, -214], "mean_distance_from_Y_to_its_6_nearest_O_Å": [2.261, 2.275, 2.289], "mean_distance_from_N_to_its_1_nearest_O_Å": [1.514, 1.513, 1.512]}, "(+2/+1)_above_the_valence_band_eV": [1.787, 1.791, 1.802], "(+1/0)_above_the_valence_band_eV": [1.954, 1.977, 2.003]}, "biaxial_strain_on_(0 0 1)": {"strain_%": [-2.0, -1.0, 0.0, 1.0, 2.0], "stress_GPa": [-10.51, -5.04, 0.0, 4.52, 8.34], "volume_change_per_unit_strain": 1.42, "band_gap_eV": [6.093, 6.098, 6.085, 6.081, 6.102], "rise_of_the_valence_top_beyond_its_mean_slope_meV": [17, -2, 0, -3, -18], "charge_+2": {"change_in_formation_energy_meV": [537, 252, 0, -264, -537], "the_same_at_the_conduction_band_meV": [552, 277, 0, -273, -504], "mean_distance_from_Y_to_its_6_nearest_O_Å": [2.207, 2.219, 2.231, 2.244, 2.256], "mean_distance_from_N_to_its_2_nearest_O_Å": [1.441, 1.443, 1.444, 1.445, 1.446]}, "charge_+1": {"change_in_formation_energy_meV": [433, 206, 0, -204, -401], "the_same_at_the_conduction_band_meV": [441, 219, 0, -208, -384], "mean_distance_from_Y_to_its_6_nearest_O_Å": [2.223, 2.236, 2.249, 2.262, 2.276], "mean_distance_from_N_to_its_1_nearest_O_Å": [1.352, 1.353, 1.354, 1.356, 1.356]}, "charge_0": {"change_in_formation_energy_meV": [305, 156, 0, -156, -300], "mean_distance_from_Y_to_its_6_nearest_O_Å": [2.247, 2.261, 2.275, 2.29, 2.305], "mean_distance_from_N_to_its_1_nearest_O_Å": [1.514, 1.514, 1.513, 1.512, 1.51]}, "(+2/+1)_above_the_valence_band_eV": [1.688, 1.745, 1.791, 1.851, 1.927], "(+1/0)_above_the_valence_band_eV": [1.848, 1.926, 1.977, 2.025, 2.078]}, "uniaxial_stress_along_[1 0 0]": {"strain_%": [-1.0, 0.0, 1.0], "stress_GPa": [-3.36, 0.0, 3.11], "volume_change_per_unit_strain": 0.54, "band_gap_eV": [6.071, 6.085, 6.102], "charge_+2": {"change_in_formation_energy_meV": [52, 0, -56], "the_same_at_the_conduction_band_meV": [23, 0, -22], "mean_distance_from_Y_to_its_6_nearest_O_Å": [2.229, 2.231, 2.234], "mean_distance_from_N_to_its_2_nearest_O_Å": [1.444, 1.444, 1.445]}, "charge_+1": {"change_in_formation_energy_meV": [18, 0, -19], "the_same_at_the_conduction_band_meV": [4, 0, -3], "mean_distance_from_Y_to_its_6_nearest_O_Å": [2.246, 2.249, 2.252], "mean_distance_from_N_to_its_1_nearest_O_Å": [1.355, 1.354, 1.354]}, "charge_0": {"change_in_formation_energy_meV": [-32, 0, 27], "mean_distance_from_Y_to_its_6_nearest_O_Å": [2.271, 2.275, 2.279], "mean_distance_from_N_to_its_1_nearest_O_Å": [1.513, 1.513, 1.512]}, "(+2/+1)_above_the_valence_band_eV": [1.757, 1.791, 1.827], "(+1/0)_above_the_valence_band_eV": [1.927, 1.977, 2.023]}}, "run_times": ["HSE06 relaxation and search for lower states of the perfect supercell, in the DFT code (144 atoms): 43 s on one H200.", "HSE06 relaxation and search for lower states, in the DFT code, 3 runs (144 atoms): 43 to 63 s each on one H100.", "HSE06 relaxations and searches for lower states under strain of the perfect supercell, in the DFT code, 3 runs (144 atoms): 71 to 142 s each on one H200.", "HSE06 relaxations and searches for lower states under strain, in the DFT code, 3 runs (144 atoms): 267 to 340 s each on one H100.", "DD-r²SCAN relaxation and search for lower states of the perfect supercell, in the DFT code (144 atoms): 57 s on one H100.", "DD-r²SCAN relaxation and search for lower states, in the DFT code, 3 runs (144 atoms): 55 to 59 s each on one H100.", "r²SCAN relaxation and search for lower states of the perfect supercell, in the DFT code (144 atoms): 171 s on 16 vCPUs (AMD EPYC).", "r²SCAN relaxation and search for lower states, in the DFT code, 3 runs (144 atoms): 242 to 363 s each on 16 vCPUs (AMD EPYC 9755, Intel Xeon Platinum 8488C)."]}